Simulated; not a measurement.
{"title": "Electromigration barriers: the Al interstitial in ZrAl", "crystal": {"formula": "ZrAl", "structure": "CrB type", "space group": "Cmcm (63)", "r²SCAN conventional cell's edges in Å, and its angles": [3.369, 10.904, 4.275, 90.0, 90.0, 90.0]}, "method": "Plane-wave PAW DFT in our DFT code, in a periodic cell of 96 sites, at the perfect crystal's lattice at 0 K, with no spin–orbit coupling or zero-point energy. The learned potential PET-MAD proposed the starting structures, and gives none of the values. Structures and vibrations are r²SCAN's, without spin, with 0.25 eV of Gaussian smearing and k-points about 0.24 Å⁻¹ apart. Energies are single points on an interpolated mesh that is three times as fine, extrapolated from 0.15 eV of smearing to none, each with a search for lower electronic and magnetic states at 0.37 Å⁻¹. PBEsol and RPBE take those structures, scaled to their own volumes of the crystal. The smooth cutoff's middle is 360 eV in r²SCAN and 360 eV in the others. Each energy is corrected to zero pressure, by r²SCAN's stress and bulk modulus. The vibrations of the saddle of hop 2 were run separately, in 5 minutes on an H100, and aren't among its listed runs.", "lab_check": "This method missed its lab check. The main method differed from the measured values of 12 energies of vacancies' formation and migration by 12% on average; 5 elements' activation energies of self-diffusion by 3% on average; 5 elements' diffusion coefficients at high temperatures by a factor of 6.9 on average (all too low); 7 tracers' activation energies in compounds by 27% on average (5 too high); and 4 tracers' diffusion coefficients in compounds by a factor of 110 on average (all too low). Those are in Al, Co, Cu, Mo, MoSi2, Ni2Si, Ni3Al, NiAl, TiAl and W, and we found no firm value for Ru, Rh or Ir. Only the compounds' tracers were outside our limits. Compounds were taken as exactly stoichiometric, though a slight excess of one element can move their energies by more than these misses.", "our_tests": "In r²SCAN, in five or six crystals of high symmetry, cells of over twice the size moved 24 single defects' formation energies by 2% on average (0.13 eV at most), and 10 vacancies' barriers by 2% (0.08 eV). One of those cells' 9 searches for an interstitial missed its lowest form, by 0.2 eV. Denser k-points moved such energies by under 1% on average, and prefactors by up to threefold. A second search, on another potential, repeated 20 of 20 defects' barriers, and VASP's single points differed on 13 by under 1% on average (0.04 eV at most). A search can still miss a lower form or route. ", "about": "As this defect travels it carries 1 Al atom with it. A migration barrier is the highest saddle of the lowest route found on which the defect advances without end, over the lowest form that has the same atoms, which needn't lie on that route. How much it carries depends on its number too, so the activation energy adds its formation energy, with atoms taken from or given to the bulk. That is an effective energy at 300 °C, with the chemical potentials that the bulk's single defects set at the exact composition. Rates are from classical harmonic transition-state theory, with the forms in equilibrium with each other, and are poor for barriers under about 0.15 eV. All methods use r²SCAN's vibrations of all the free atoms, in which any mode under 1.0 THz counts as that, but for a saddle's unstable one. Diffusion is that of a walk on the listed hops. A hop with no prefactor of its own takes that of r²SCAN's limiting one, and a form with no vibrations of its own takes the entropy of r²SCAN's lowest. The walk's count of parallel paths can be threefold off. The temperatures stand for a working chip, an accelerated test and the hottest step in making its wiring, at zero pressure. The current's force isn't calculated here. Lengths are in Å, volumes in Å³, charges in e and moments in μB. Bader charges are rough, and are left out where the program found their basins unstable.", "search": {"about": "The potential tried the extra atom's hops, alone and in exchange with a neighbour. The defect could have at most two further misplaced atoms or empty sites, within about 5 Å. It sought no saddle over 7 eV. r²SCAN screened the likely hops by single points, and refined the lowest routes by climbing-image elastic bands.", "on the potential": {"forms": 4, "elastic bands": 283}, "in r²SCAN": {"single points": 15, "relaxations": 6, "elastic bands": 11}}, "effective formation energy of its lowest form, eV": {"r²SCAN": 2.68, "PBEsol": 2.51, "RPBE": 2.52, "spread": "0.17 eV, or 7% of their mean size"}, "supercell": [[-10.1082, 0.0, 8.5506], [-10.1082, 0.0, -8.5506], [0.0, -10.9038, 8.5506]], "perfect crystal, in r²SCAN": {"Al": {}, "Zr": {}}, "forms, with energies over each method's lowest": [{"form": 1, "energy, eV": {"r²SCAN": 0.0, "PBEsol": 0.0, "RPBE": 0.0}, "in r²SCAN": {"parts": [{"part": "Al interstitial", "neighbours": {"Al": "2 at 2.43", "Zr": "4 at 2.57"}}], "structure": {"elements, in order": "Al49Zr48", "positions": [[-6.739, -4.5808, -1.0538], [-16.8467, -6.2381, 5.3605], [-15.1467, -10.1005, 11.7288], [-15.21, -0.7805, 1.0687], [-13.4, -4.717, 7.4567], [-13.4995, -6.2272, 5.3436], [-11.7492, -10.142, 7.4844], [-11.7927, -0.7752, -3.2063], [-11.7487, -10.1418, 11.7543], [-11.7212, -0.7607, 1.0687], [-1.7284, -10.142, 7.4843], [-11.7926, -0.7752, 5.3439], [-10.1863, -4.717, 3.2314], [-10.2091, -6.2744, 1.0688], [-10.1196, -4.6795, 7.483], [-10.0873, -6.2271, 5.3446], [-10.1195, -4.6793, 11.7559], [-10.1207, -6.2158, 9.6195], [-8.4739, -10.1199, 7.4373], [-8.6003, -0.7399, -3.2888], [-8.475, -10.1199, 11.8015], [-8.7168, -0.6964, 1.0688], [-18.5468, -10.1004, 7.5101], [-8.601, -0.7397, 5.4266], [-6.7385, -4.5807, 3.1916], [-6.7393, -6.1903, 1.0689], [-6.7392, -4.6784, 7.4835], [-6.7384, -6.2382, 5.3277], [-16.8472, -4.6783, 3.2047], [-6.7396, -6.2577, 9.6194], [-5.0028, -10.1195, 7.4371], [-4.8768, -0.7395, -3.2889], [-5.0025, -10.12, 11.8015], [-4.7594, -0.6966, 1.0687], [-15.1472, -10.1003, 7.5101], [-14.9848, -0.7396, -3.124], [-3.2921, -4.7169, 3.2316], [-13.3765, -6.2741, 9.6195], [-13.4665, -4.6793, -1.0677], [-3.3913, -6.2272, 5.3447], [-13.4665, -4.6793, 3.2052], [-13.465, -6.2155, 1.0687], [-11.8365, -10.142, 3.204], [-1.7566, -0.7607, 1.0689], [-10.186, -4.7168, -1.0938], [-10.087, -6.227, -3.2069], [-8.439, -10.1005, 3.1782], [-18.4841, -0.7805, 1.0688], [-6.7383, -2.1016, 1.0693], [-16.847, -9.2138, 5.3554], [-5.0472, -7.1515, 3.1687], [-15.1559, -3.7206, 1.0687], [-3.3572, -1.8045, -1.1229], [-13.4389, -9.1367, 5.3804], [-11.7655, -7.2155, 7.449], [-11.793, -3.7009, -3.2065], [-11.7654, -7.2155, 11.7899], [-11.8023, -3.7073, 1.0687], [-11.8206, -7.2154, -1.1015], [-11.7931, -3.7009, 5.3441], [-10.1197, -1.8043, 3.26], [-10.1443, -9.1905, 1.0687], [-10.1573, -1.7337, 7.5529], [-10.1466, -9.1368, 5.3082], [-10.1572, -1.7336, -5.415], [-10.1033, -9.1082, 9.6191], [-8.4244, -7.1928, 7.4852], [-8.4438, -3.7115, -3.2221], [-8.4244, -7.1928, 11.7536], [-8.6102, -3.8676, 1.0689], [-8.4305, -7.1514, -1.0317], [-8.4442, -3.7116, 5.3598], [-6.7388, -1.626, 3.5965], [-16.8471, -9.1288, 9.6197], [-16.8469, -1.7151, -1.1339], [-6.7386, -9.2136, 5.332], [-16.8467, -1.7151, 3.2713], [-6.7385, -9.253, 9.6198], [-5.0536, -7.1926, 7.4862], [-15.1419, -3.7113, 5.3282], [-15.1618, -7.1927, 3.202], [-4.8679, -3.8685, 1.0686], [-15.1555, -7.1514, 7.5197], [-5.0337, -3.7112, 5.3603], [-3.3574, -1.8043, 3.2605], [-13.4414, -9.1903, 9.6194], [-13.4288, -1.7336, -0.9977], [-3.3305, -9.1367, 5.3077], [-13.4287, -1.7336, 3.1352], [-3.3738, -9.1079, 9.6194], [-11.8207, -7.2155, 3.2391], [-11.7838, -3.7069, 9.6195], [-10.1195, -1.8041, -1.1226], [-10.1468, -9.1365, 13.9311], [-8.4305, -7.1514, 3.1696], [-8.4304, -3.7203, 9.6194], [-6.7381, -1.6263, -1.458]]}}}, {"form": 2, "energy, eV": {"r²SCAN": 1.34, "PBEsol": 1.14, "RPBE": 1.2}, "in r²SCAN": {"parts": [{"part": "Al interstitial", "neighbours": {"Al": "1 at 2.41, 2 at 2.83", "Zr": "1 at 2.49, 2 at 2.76, 2 at 3.17"}}], "dumbbell": "Al and Zr share Zr's site, 2.49 Å apart along about ⟨01-1⟩.", "other atoms far off any site, with that distance": [["Zr", 1.47]]}}], "hops, with energies likewise": [{"hop": 1, "from form": 1, "to form": 1, "moves": ["Al goes 1.98 Å, from off the sites to Al's site", "Al goes 1.98 Å, from Al's site to off the sites"], "saddle, eV": {"r²SCAN": 0.52, "PBEsol": 0.39, "RPBE": 0.43}, "r²SCAN Vineyard prefactor from form 1, THz": 23.0}, {"hop": 2, "from form": 1, "to form": 2, "moves": ["Al goes 1.71 Å", "Zr goes 1.26 Å along about ⟨02-1⟩, from Zr's site to off the sites"], "saddle, eV": {"r²SCAN": 1.4, "PBEsol": 1.21, "RPBE": 1.24}, "r²SCAN Vineyard prefactor from form 1, THz": 22.0}, {"hop": 3, "from form": 1, "to form": 1, "moves": ["Al goes 2.99 Å", "Zr swings aside and back"], "saddle, eV": {"r²SCAN": 1.41, "PBEsol": 1.21, "RPBE": 1.24}, "r²SCAN Vineyard prefactor from form 1, THz": 33.0, "note": "To within 0.15 Å, its saddle is also that of hop 4, and they share its rate in the diffusion."}, {"hop": 4, "from form": 1, "to form": 2, "moves": ["Al goes 1.91 Å", "Zr goes 1.35 Å along about ⟨1-22⟩, from Zr's site to off the sites"], "saddle, eV": {"r²SCAN": 1.41, "PBEsol": 1.21, "RPBE": 1.24}, "r²SCAN Vineyard prefactor from form 1, THz": 33.0, "note": "To within 0.15 Å, its saddle is also that of hop 3, and they share its rate in the diffusion."}, {"hop": 5, "from form": 1, "to form": 1, "moves": ["Al goes 4.72 Å along about ⟨011⟩", "Al swings aside and back"], "saddle, eV": {"r²SCAN": 1.69, "PBEsol": 1.53, "RPBE": 1.51}, "r²SCAN Vineyard prefactor from form 1, THz": 56.0, "note": "To within 0.15 Å, its saddle is also that of hop 6, and they share its rate in the diffusion."}, {"hop": 6, "from form": 1, "to form": 1, "moves": ["Al goes 3.79 Å along about ⟨21-2⟩, from off the sites to Al's site", "Al goes 2.1 Å, from Al's site to off the sites"], "saddle, eV": {"r²SCAN": 1.69, "PBEsol": 1.53, "RPBE": 1.51}, "r²SCAN Vineyard prefactor from form 1, THz": 56.0, "note": "To within 0.15 Å, its saddle is also that of hop 5, and they share its rate in the diffusion."}], "directions": {"along a": {"the hops in one period of r²SCAN's route, each in some orientation and sense": [1], "limiting hop": {"r²SCAN": 1, "PBEsol": 1, "RPBE": 1}, "migration barrier, eV": {"r²SCAN": 0.52, "PBEsol": 0.39, "RPBE": 0.43, "spread": "0.13 eV, or 30% of their mean size"}, "activation energy, with its formation, eV": {"r²SCAN": 3.2, "PBEsol": 2.9, "RPBE": 2.94, "spread": "0.30 eV, or 10% of their mean size"}, "r²SCAN migration volume": -1.7, "rates": {"r²SCAN unstable mode, i THz": 1.6, "r²SCAN Vineyard prefactor from form 1, in the fixed cell, THz": 23.0, "prefactor with thermal expansion, as used, THz": 16.0, "log10 of the passages over one such saddle each way, per second, over the number of defects in the lowest form": {"100 °C": {"r²SCAN": 6.1, "PBEsol": 7.9, "RPBE": 7.4, "spread": 1.8}, "300 °C": {"r²SCAN": 8.6, "PBEsol": 9.8, "RPBE": 9.4, "spread": 1.2}, "400 °C": {"r²SCAN": 9.3, "PBEsol": 10.3, "RPBE": 10.0, "spread": 1.0}}}, "log10 of the defect's own diffusion coefficient at 300 °C, in cm²/s": {"r²SCAN": -6.3, "PBEsol": -5.2, "RPBE": -5.5}, "limiting saddle, in r²SCAN": {"moving atoms": [{"element": "Al", "off the straight line": 0.46, "neighbours": {"Al": "1 at 2.35, 1 at 2.50, 2 at 2.84", "Zr": "2 at 2.64, 1 at 2.82, 1 at 3.00"}}, {"element": "Al", "off the straight line": 0.46, "neighbours": {"Al": "1 at 2.35, 1 at 2.50, 2 at 2.84", "Zr": "2 at 2.64, 1 at 2.82, 1 at 3.00"}}], "structure": {"elements, in order": "Al49Zr48", "positions": [[-6.7148, -4.7112, -1.0896], [-16.8328, -6.2633, 5.316], [-15.1624, -10.1237, 11.7573], [-15.1623, -0.782, 1.0688], [-13.5017, -4.7112, 7.4611], [-13.4917, -6.2633, 5.316], [-11.8065, -10.1194, 7.4832], [-11.7043, -0.7459, -3.1717], [-11.8065, -10.1193, 11.7557], [-11.8057, -0.7756, 1.0689], [-1.6437, -10.1453, 7.487], [-11.7041, -0.7458, 5.3092], [-10.071, -4.6803, 3.1965], [-10.0588, -6.2131, 1.0688], [-10.1455, -4.6804, 7.4918], [-10.1083, -6.2256, 5.3441], [-10.1457, -4.6803, 11.747], [-10.1576, -6.2132, 9.6194], [-8.4646, -10.1453, 7.4871], [-8.5121, -0.7457, -3.2412], [-8.4644, -10.1455, 11.7518], [-8.7252, -0.7618, 1.0687], [-18.5182, -10.1194, 7.4832], [-8.5122, -0.7458, 5.379], [-6.7146, -4.7113, 3.2272], [-6.7296, -6.22, 1.0689], [-6.7385, -4.6852, 7.4932], [-6.7244, -6.2633, 5.3722], [-16.8469, -4.6853, 3.1951], [-6.7461, -6.208, 9.6195], [-5.054, -10.2434, 7.5795], [-5.0542, -0.7635, -3.2417], [-5.0542, -10.2433, 11.6592], [-3.877, -0.9345, 1.0688], [-15.1622, -10.1237, 7.4816], [-15.1624, -0.7635, -3.1712], [-3.3934, -4.7112, 3.2272], [-13.4869, -6.22, 9.6194], [-13.478, -4.6853, -1.0573], [-3.3837, -6.2633, 5.3723], [-13.4776, -4.6852, 3.195], [-13.4703, -6.208, 1.0688], [-11.7519, -10.1455, 3.2012], [-1.3825, -0.7617, 1.0688], [-10.0707, -4.6803, -1.0587], [-10.1082, -6.2255, -3.2065], [-8.4098, -10.1193, 3.2051], [-18.5188, -0.7756, 1.0688], [-6.2302, -0.9341, 1.069], [-16.8403, -9.2075, 5.3026], [-5.054, -7.2024, 3.2134], [-15.1623, -3.7164, 1.0689], [-3.2719, -1.8322, -1.3352], [-13.4842, -9.2076, 5.3025], [-11.8099, -7.1969, 7.4672], [-11.7907, -3.7257, -3.1809], [-11.8099, -7.1968, 11.7717], [-11.7817, -3.7241, 1.0687], [-11.7739, -7.1973, -1.0527], [-11.7907, -3.7256, 5.3188], [-10.1248, -1.7727, 3.234], [-10.0735, -9.1327, 1.0689], [-10.0915, -1.7729, 7.4541], [-10.1082, -9.1338, 5.3441], [-10.0914, -1.7728, -5.3165], [-10.1428, -9.1328, 9.6195], [-8.4424, -7.1973, 7.4978], [-8.4258, -3.7255, -3.232], [-8.4424, -7.1974, 11.741], [-8.3522, -3.6606, 1.069], [-8.4065, -7.1969, -1.0835], [-8.4257, -3.7256, 5.3695], [-6.8365, -1.8323, 3.4728], [-16.842, -9.1657, 9.6194], [-16.8573, -1.7362, -1.0738], [-6.7322, -9.2076, 5.3858], [-16.8573, -1.7362, 3.2115], [-6.8032, -9.0768, 9.6193], [-5.0542, -7.2383, 7.5183], [-15.1622, -3.7187, 5.3084], [-15.1623, -7.2382, 3.17], [-5.0541, -3.696, 1.0688], [-15.1623, -7.2023, 7.4748], [-5.0541, -3.7186, 5.3797], [-3.272, -1.8323, 3.4728], [-13.4827, -9.1657, 9.6195], [-13.4673, -1.7362, -1.0738], [-3.3761, -9.2076, 5.3856], [-13.4673, -1.7362, 3.2114], [-3.3052, -9.0769, 9.6195], [-11.774, -7.1975, 3.1903], [-11.8643, -3.6605, 9.6193], [-10.125, -1.7728, -1.0964], [-10.1082, -9.1337, 13.8946], [-8.4066, -7.1968, 3.2212], [-8.4347, -3.7241, 9.6194], [-6.8364, -1.8322, -1.3349]]}}}, "along b": {"the hops in one period of r²SCAN's route, each in some orientation and sense": [5, 3], "limiting hop": {"r²SCAN": 5, "PBEsol": 5, "RPBE": 5}, "migration barrier, eV": {"r²SCAN": 1.69, "PBEsol": 1.53, "RPBE": 1.51, "spread": "0.18 eV, or 11% of their mean size"}, "activation energy, with its formation, eV": {"r²SCAN": 4.37, "PBEsol": 4.04, "RPBE": 4.03, "spread": "0.34 eV, or 8% of their mean size"}, "r²SCAN migration volume": 1.6, "rates": {"r²SCAN unstable mode, i THz": 4.0, "r²SCAN Vineyard prefactor from form 1, in the fixed cell, THz": 56.0, "modes too soft to be harmonic, which count as 1.0 THz, with a slightly unstable one negative": [0.9, 1.0], "prefactor with thermal expansion, as used, THz": 80.0, "log10 of the passages over one such saddle each way, per second, over the number of defects in the lowest form": {"100 °C": {"r²SCAN": -8.9, "PBEsol": -6.8, "RPBE": -6.5, "spread": 2.4}, "300 °C": {"r²SCAN": -1.0, "PBEsol": 0.4, "RPBE": 0.6, "spread": 1.6}, "400 °C": {"r²SCAN": 1.3, "PBEsol": 2.4, "RPBE": 2.6, "spread": 1.3}}}, "log10 of the defect's own diffusion coefficient at 300 °C, in cm²/s": {"r²SCAN": -15.2, "PBEsol": -13.8, "RPBE": -13.6}, "limiting saddle, in r²SCAN": {"moving atoms": [{"element": "Al", "off the straight line": 0.36, "neighbours": {"Al": "2 at 2.42, 2 at 2.59", "Zr": "2 at 2.50"}}, {"element": "Al", "off the straight line": 0.36, "neighbours": {"Al": "1 at 2.42, 1 at 2.71, 1 at 2.84, 1 at 3.03", "Zr": "1 at 2.64, 1 at 2.76, 1 at 2.89, 1 at 3.00, 1 at 3.02"}}], "structure": {"elements, in order": "Al49Zr48", "positions": [[-6.7425, -4.6703, -1.0625], [-16.8503, -6.2336, 5.3378], [-15.1714, -10.1279, 11.7656], [-15.1713, -0.7758, 1.0603], [-13.5078, -4.683, 7.4894], [-13.5082, -6.2209, 5.3364], [-11.7238, -10.1554, 7.5099], [-11.7337, -0.7672, -3.1801], [-11.8371, -10.118, 11.7493], [-11.8368, -0.7859, 1.0767], [-1.6259, -10.1364, 7.4554], [-11.7238, -0.7484, 5.316], [-10.1421, -4.7024, 3.2118], [-10.1111, -6.2495, 1.0785], [-10.1821, -4.666, 7.4851], [-10.182, -6.2374, 5.3408], [-10.1114, -4.6543, 11.7474], [-10.1424, -6.2013, 9.6141], [-8.5173, -10.1355, 7.4764], [-8.398, -0.7948, -3.1799], [-8.6145, -10.1107, 11.7353], [-8.6147, -0.7927, 1.0904], [-18.5062, -10.1091, 7.4552], [-8.5165, -0.7683, 5.3492], [-6.7647, -4.8184, 3.2188], [-6.7723, -6.2715, 1.0586], [-6.7246, -4.6377, 7.4611], [-6.725, -6.266, 5.3647], [-16.8801, -4.6324, 3.2168], [-6.7642, -6.0852, 9.6072], [-5.0665, -10.1425, 7.5067], [-5.1278, -0.7763, -3.1897], [-4.4906, -9.9446, 11.8605], [-4.491, -0.9609, 0.9662], [-15.2359, -10.1276, 7.4651], [-15.1746, -0.7618, -3.2309], [-3.3619, -4.7061, 3.2181], [-13.4881, -6.2308, 9.6275], [-13.4732, -4.6582, -1.0728], [-3.3648, -6.2456, 5.3482], [-13.4886, -4.6731, 3.1984], [-13.4706, -6.1979, 1.0573], [-11.767, -10.1341, 3.2145], [-1.6588, -0.7694, 1.0608], [-10.1179, -4.6947, -1.0587], [-10.1182, -6.2093, -3.2165], [-8.4116, -10.1388, 3.2176], [-18.5199, -0.7651, 1.0577], [-6.3785, 0.001, 2.137], [-16.8304, -9.2013, 5.2085], [-5.0579, -7.2061, 3.2069], [-15.1661, -3.6973, 1.0684], [-3.2856, -1.7649, -1.2388], [-13.3938, -9.1389, 5.5141], [-11.8268, -7.203, 7.4938], [-11.7898, -3.703, -3.2045], [-11.7955, -7.1935, 11.7518], [-11.7956, -3.7105, 1.0743], [-11.7899, -7.2008, -1.0705], [-11.8268, -3.7009, 5.3318], [-10.1613, -1.7868, 3.2127], [-10.1053, -9.1825, 1.0671], [-10.1134, -1.7429, 7.4984], [-10.1135, -9.1605, 5.3272], [-10.1052, -1.7214, -5.3425], [-10.1616, -9.1168, 9.6133], [-8.4628, -7.1332, 7.4561], [-8.4367, -3.7128, -3.1854], [-8.43, -7.1521, 11.7407], [-8.4299, -3.7513, 1.0853], [-8.4366, -7.1913, -1.0901], [-8.4627, -3.7701, 5.3699], [-6.8881, -2.0671, 3.4471], [-16.8565, -9.179, 9.6298], [-16.862, -1.7241, -1.1102], [-6.7538, -9.1797, 5.3857], [-16.8566, -1.7247, 3.196], [-6.8894, -8.8358, 9.3778], [-5.0429, -7.1746, 7.487], [-15.1758, -3.7089, 5.3371], [-15.2056, -7.1249, 3.1617], [-5.0972, -3.7799, 1.1135], [-15.1758, -7.1948, 7.4891], [-5.0429, -3.7294, 5.3386], [-3.3079, -1.7945, 3.3183], [-13.4988, -9.1771, 9.5822], [-13.4821, -1.7119, -1.0903], [-3.3744, -9.1919, 5.3658], [-13.4988, -1.7267, 3.2437], [-3.3082, -9.1095, 9.508], [-11.8358, -7.2229, 3.1926], [-11.8359, -3.6806, 9.6332], [-10.1143, -1.7794, -1.06], [-10.1141, -9.1246, 13.8859], [-8.4488, -7.2133, 3.239], [-8.4485, -3.6908, 9.5869], [-6.7224, -1.7025, -0.933]]}}}, "along c": {"the hops in one period of r²SCAN's route, each in some orientation and sense": [4, 2, 4, 2], "limiting hop": {"r²SCAN": 4, "PBEsol": 3, "RPBE": 3}, "migration barrier, eV": {"r²SCAN": 1.41, "PBEsol": 1.21, "RPBE": 1.24, "spread": "0.20 eV, or 15% of their mean size"}, "activation energy, with its formation, eV": {"r²SCAN": 4.09, "PBEsol": 3.72, "RPBE": 3.76, "spread": "0.37 eV, or 10% of their mean size"}, "r²SCAN migration volume": 1.0, "rates": {"r²SCAN unstable mode, i THz": 1.7, "r²SCAN Vineyard prefactor from form 1, in the fixed cell, THz": 33.0, "prefactor with thermal expansion, as used, THz": 41.0, "prefactor in a method with another limiting hop or lowest form, from r²SCAN's vibrations of those, with thermal expansion, as used, THz": {"PBEsol": 41.0, "RPBE": 41.0}, "log10 of the passages over one such saddle each way, per second, over the number of defects in the lowest form": {"100 °C": {"r²SCAN": -5.5, "PBEsol": -2.8, "RPBE": -3.2, "spread": 2.7}, "300 °C": {"r²SCAN": 1.2, "PBEsol": 2.9, "RPBE": 2.7, "spread": 1.7}, "400 °C": {"r²SCAN": 3.0, "PBEsol": 4.5, "RPBE": 4.3, "spread": 1.5}}}, "log10 of the defect's own diffusion coefficient at 300 °C, in cm²/s": {"r²SCAN": -13.7, "PBEsol": -12.0, "RPBE": -12.2}, "limiting saddle, in r²SCAN": {"moving atoms": [{"element": "Al", "off the straight line": 0.06, "neighbours": {"Al": "1 at 2.36, 1 at 2.79", "Zr": "1 at 2.46, 1 at 2.64, 1 at 2.88, 1 at 2.93, 1 at 3.02"}}, {"element": "Zr", "off the straight line": 0.14, "neighbours": {"Al": "1 at 2.46, 1 at 2.64, 1 at 2.66, 1 at 2.69, 1 at 2.74, 1 at 2.90, 1 at 3.02", "Zr": "1 at 2.88"}}], "structure": {"elements, in order": "Al49Zr48", "positions": [[-6.8919, -4.6385, -0.9804], [-16.9054, -6.221, 5.3834], [-15.1247, -10.1533, 11.7285], [-15.1653, -0.8024, 1.0648], [-13.5104, -4.6977, 7.5252], [-13.518, -6.1993, 5.379], [-11.7809, -10.1294, 7.4584], [-11.7711, -0.8047, -3.2096], [-11.7129, -10.144, 11.7372], [-11.7546, -0.7533, 1.0423], [-1.6979, -10.1577, 7.4682], [-11.7229, -0.7939, 5.3042], [-10.4888, -4.7076, 3.3466], [-10.6654, -6.4556, 1.0405], [-10.0965, -4.6529, 7.4932], [-10.1749, -6.2341, 5.4013], [-10.1319, -4.6738, 11.765], [-10.1124, -6.1981, 9.6246], [-8.4305, -10.0123, 7.4004], [-8.5151, -0.7371, -3.2387], [-8.4119, -10.0673, 11.7881], [-8.4463, -0.3959, 1.0321], [-18.514, -10.1603, 7.472], [-8.4523, -0.8179, 5.3155], [-6.5076, -4.7036, 3.2897], [-6.3528, -6.3655, 1.0603], [-6.7565, -4.6584, 7.4797], [-6.6846, -6.2533, 5.373], [-16.8288, -4.6658, 3.2203], [-6.7419, -6.1996, 9.6232], [-4.9505, -10.0812, 7.4444], [-4.8903, -0.7615, -3.2682], [-5.0687, -10.1226, 11.7428], [-5.0543, -0.7605, 1.0283], [-15.1498, -10.1503, 7.4862], [-15.158, -0.7731, -3.2172], [-3.3635, -4.6566, 3.2152], [-13.4932, -6.2317, 9.6388], [-13.4772, -4.6944, -1.0533], [-3.3977, -6.1897, 5.3382], [-13.4996, -4.6694, 3.2347], [-13.4839, -6.2229, 1.0824], [-11.7995, -10.1653, 3.203], [-1.7062, -0.7773, 1.0635], [-10.022, -4.7057, -1.0034], [-10.0488, -6.2258, -3.1878], [-8.4286, -10.124, 3.1929], [-18.4901, -0.7973, 1.0689], [-7.9149, -2.678, 0.7204], [-16.841, -9.1703, 5.3579], [-4.9721, -7.2575, 3.2724], [-15.1558, -3.7229, 1.0644], [-3.3455, -1.7585, -1.0771], [-13.4828, -9.1705, 5.3432], [-11.8186, -7.1866, 7.5111], [-11.7474, -3.7449, -3.1475], [-11.7896, -7.1758, 11.7759], [-11.7926, -3.7006, 1.0474], [-11.8744, -7.2436, -1.2207], [-11.86, -3.686, 5.4543], [-10.0021, -1.8169, 3.0679], [-10.0909, -9.2318, 1.0509], [-10.1011, -1.7316, 7.5049], [-10.1364, -9.1332, 5.3111], [-10.1135, -1.7432, -5.3824], [-10.1326, -9.0837, 9.5909], [-8.427, -7.1267, 7.4648], [-8.4294, -3.6716, -3.2623], [-8.4211, -7.155, 11.7485], [-8.5778, -4.9129, 1.5071], [-8.4362, -7.2295, -0.9673], [-8.4397, -3.8004, 5.27], [-6.7575, -1.7407, 3.1876], [-16.8521, -9.1945, 9.6193], [-16.8425, -1.744, -1.0931], [-6.706, -9.1901, 5.3126], [-16.8366, -1.7193, 3.2538], [-6.6839, -9.0937, 9.5729], [-5.0388, -7.1771, 7.5024], [-15.2113, -3.7192, 5.4067], [-15.1716, -7.1741, 3.2292], [-5.0893, -3.6839, 1.0536], [-15.127, -7.234, 7.4136], [-5.03, -3.6845, 5.3976], [-3.3861, -1.7383, 3.1907], [-13.4388, -9.185, 9.6205], [-13.4604, -1.7473, -1.068], [-3.3034, -9.142, 5.2888], [-13.4105, -1.7539, 3.1525], [-3.3521, -9.1438, 9.6368], [-11.9068, -7.2659, 3.336], [-11.7956, -3.7156, 9.6169], [-10.0591, -1.7347, -1.0395], [-10.096, -9.1588, 13.9183], [-8.4612, -7.1936, 3.2683], [-8.4257, -3.7155, 9.6451], [-6.6479, -1.5396, -1.2902]]}}}}, "for reference, copper's vacancy, calculated alike": {"migration barrier, eV": {"r²SCAN": 0.81, "PBEsol": 0.82, "RPBE": 0.69}, "activation energy, with its formation, eV": {"r²SCAN": 1.96, "PBEsol": 2.07, "RPBE": 1.68}}, "run_times": ["r²SCAN relaxation of the crystal, and its stresses in each functional, in our DFT code (4 atoms): 116 s on 16 vCPUs (AMD EPYC).", "r²SCAN relaxation in our DFT code, 4 runs (96 to 97 atoms): 16 to 82 s each on 16 vCPUs (AMD EPYC).", "r²SCAN single point, with a search for lower electronic states, in our DFT code (96 atoms): 245 s on 16 vCPUs (AMD EPYC).", "PBEsol single point, with a search for lower electronic states, in our DFT code (96 atoms): 162 s on 16 vCPUs (AMD EPYC).", "RPBE single point, with a search for lower electronic states, in our DFT code (96 atoms): 131 s on 16 vCPUs (AMD EPYC).", "r²SCAN vibrations in our DFT code, 7 runs (96 to 97 atoms): 10 to 389 s each on one H200.", "search for forms and paths on a learned potential (97 atoms): 1,267 s on 16 vCPUs (AMD EPYC).", "r²SCAN single points on proposed structures in our DFT code, 3 runs (97 atoms): 81 to 171 s each on 16 vCPUs (AMD EPYC).", "r²SCAN climbing-image elastic band in our DFT code, 11 runs (97 atoms): 15 to 32 s each on one H200.", "r²SCAN relaxation in our DFT code, 3 runs (97 atoms): 8 to 9 s each on one H200.", "r²SCAN single point, with a search for lower electronic states, in our DFT code, 8 runs (97 atoms): 16 to 28 s each on one H200.", "PBEsol single point, with a search for lower electronic states, in our DFT code, 8 runs (97 atoms): 11 to 19 s each on one H200.", "RPBE single point, with a search for lower electronic states, in our DFT code, 8 runs (97 atoms): 12 to 20 s each on one H200.", "r²SCAN vibrations, for some of the atoms, in our DFT code, 7 runs (97 atoms): 1,989 to 6,189 s each on 16 vCPUs (AMD EPYC, Intel Xeon)."]}